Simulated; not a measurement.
{"material": "P2₁/c La₂SiO₅(010) on Pnnm PtO₂(110)", "family": "junctions of semiconductors and insulators", "design": {"substrate": "PtO2", "film": "La2SiO5", "fit": 1}, "method": "One abrupt interface between two stoichiometric slabs in vacuum, at 0 K, with the film strained to the substrate. Indices are on the axes of each space group's standard setting. Each crystal was relaxed beforehand in r²SCAN+rVV10 in VASP. The learned potential PET-MAD ranked its faces and endings, and with D3 chose the arrangement, and but for magnetic metals and some other magnets set the film's thinning and inner displacements and each slab's far face, which DFT holds as they are. r²SCAN+rVV10 in our DFT code (PAW, 480 eV, dipole correction) relaxed up to 6 Å on each side of the interface, and the same atoms of each slab alone, for up to three pairs of endings. The values are those of the pair with the highest work of separation less the cost of its two cuts, which is the potential's less what the bare slabs gain in DFT. Band edges are those of the unstrained bulk crystals in HSE06, plus any spin–orbit shift from r²SCAN in VASP, lined up by the atoms' potentials in each slab's middle, and followed to the interface along any field there.", "check_against_measurements": {"summary": "The valence offsets were compared with published measurements on 103 pairs, whatever face was measured, and the conduction offsets on 40, many of them derived from measured gaps. They were 0.91 and 0.93 eV off (root mean square). Half of the valence offsets were within 0.38 eV, but 19 missed by over 1 eV, and the worst by 3.9 eV. Sorted afterwards, those with a face that is said to be made neutral by a partly filled plane, or with a warning of a field, did no better than predicting no change, and those with a gap of over 6 eV were about 1.2 eV off. The work and the dipole are unchecked. About a fifth of the library was added after this comparison: most of its magnets, ordered alloys and semimetals, every crystal of over 24 atoms, and those with Pr, Nd or a noble gas.", "properties": {"valence offset": {"bar": "missed, with a mean error in a change of 0.92 eV, against a bar of 0.35 and 1.76 for predicting no change", "least_change_taken_as_resolved": "0.95 eV"}, "conduction offset": {"bar": "missed, with a mean error in a change of 0.70 eV, against a bar of 0.35 and 1.42 for predicting no change", "least_change_taken_as_resolved": "0.95 eV"}}}, "warnings": ["Only those faces of La₂SiO₅ that have small cells were tried, so it may have one of lower energy.", "Nothing tests how far the two crystals would react in time, or whether this interface could be grown. Other faces, endings or oxygen contents can give very different values."], "caution": "Some of these results are doubtful; see the notes after them.", "substrate": {"formula": "PtO2", "space_group": "Pnnm", "lattice_lengths_A": [4.501, 4.525, 3.154], "face": "(110)", "cells_in_the_ending": 1, "outer_planes_before_relaxing": "O, O at 0.9 Å, Pt₂ at 1.2 Å, O at 1.5 Å", "on_the_relaxed_bare_face": "each element's outermost atom lies at a depth of 0.0 Å for O and 1.2 Å for Pt", "hse06_gap_eV": 2.11, "r2scan_rvv10_gap_without_spin_orbit_coupling_eV": 0.87, "spin_orbit_coupling_included": true, "bare_ionisation_energy_eV": 8.44, "bare_electron_affinity_eV": 6.33}, "film": {"formula": "La2SiO5", "space_group": "P2_1/c", "lattice_lengths_A": [9.279, 7.502, 7.012], "face": "(010)", "cells_in_the_ending": 1, "outer_planes_before_relaxing": "O, La₂O₂ at 0.8 Å, SiO at 1.3 Å, O at 1.6 Å", "on_the_relaxed_bare_face": "each element's outermost atom lies at a depth of 0.0 Å for O, 1.0 Å for La and 1.2 Å for Si", "note": "The lattice lengths are the unstrained crystal's, and the bare levels the strained film's.", "hse06_gap_eV": 6.24, "r2scan_rvv10_gap_without_spin_orbit_coupling_eV": 5.07, "spin_orbit_coupling_included": true, "bare_ionisation_energy_eV": 6.92, "bare_electron_affinity_eV": 0.68}, "fit": "1 cell of La₂SiO₅(010) on 3 of PtO₂(110), with [001] along [1-11], in 60.4 Å² and 206 atoms; the film is strained by +1.6% and −3.6% in the plane and +1.3% along its normal", "values": {"valence_offset_eV": -0.71, "conduction_offset_eV": 3.42, "work_of_separation_J_per_m2": 1.58, "shortest_distance_across_A": 1.99, "interface_dipole_eV": -2.23, "alignment": "straddling (type I), with the lower conduction edge in PtO₂ and the higher valence edge in PtO₂"}, "standard_errors": {}, "definitions": {"valence_offset_eV": "The film's valence edge less the substrate's.", "conduction_offset_eV": "The film's conduction edge less the substrate's.", "work_of_separation_J_per_m2": "The energy to part the interface into two relaxed slabs, with the film still strained.", "shortest_distance_across_A": "The shortest distance between an atom of the substrate and one of the film.", "interface_dipole_eV": "How far joining raises the film's levels against the substrate's, from where a common vacuum level puts them."}, "search": ["the learned potential PET-MAD, with D3's dispersion, relaxed 32 placings, and has a work of separation of 1.63 J/m² for this one", "PtO₂ ends, before relaxing and in one cell of its face, in O, O at 0.9 Å, Pt₂ at 1.2 Å, O at 1.5 Å", "La₂SiO₅ ends, before relaxing and in one cell of its face, in O, La₂O₂ at 0.8 Å, SiO at 1.3 Å, O at 1.6 Å"], "other_endings": [], "bonding": "shortest distance across 1.99 Å (O–Pt, the film's atom first); contacts within 1.17 times their covalent radii and 0.7 Å of both atoms' shortest: O–Pt 3.3 per nm² at 1.99–2.07 Å, La–O 6.6 per nm² at 2.36–2.77 Å, La–Pt 1.7 per nm² at 3.11 Å", "structure": {"cell_A": [[3.154, 6.383, 0.0], [-6.309, 6.383, 0.0], [0.0, 0.0, 56.0]], "symbols": "O O Pt Pt O O O O Pt Pt O O O O Pt Pt O O O O Pt Pt O O O O Pt Pt O O O O Pt Pt O O O O Pt Pt O O O O Pt Pt O O O O Pt Pt O O O O Pt Pt O O O O Pt Pt O O O O Pt Pt O O O O Pt Pt O O O O Pt Pt O O O O Pt Pt O O O O Pt Pt O O O O Pt Pt O O O O Pt Pt O O O O Pt Pt O O O O Pt Pt O O O O Pt Pt O O O La O O La Si O O O O Si La O O La O O La O O La Si O O O O Si La O O La O O La O O La Si O O O O Si La O O La O O La O O La Si O O O O Si La O O La O O La O O La Si O O O O Si La O O La O", "substrate_atoms": 126, "positions_from_the_learned_potential_A": [[-3.16, 9.55, 7.36], [-4.73, 5.24, 8.28], [-0.0, 0.07, 8.56], [-1.58, 9.65, 8.56], [-1.58, 7.67, 8.57], [-3.16, 9.81, 9.82], [-3.15, 12.42, 10.56], [-1.58, 8.29, 11.45], [-3.16, 9.51, 11.77], [-4.73, 6.32, 11.77], [-1.58, 10.72, 12.08], [-3.15, 6.62, 12.98], [-3.15, 9.18, 13.75], [-4.73, 5.1, 14.65], [-3.15, 12.7, 14.96], [-1.58, 9.51, 14.96], [-1.58, 7.53, 15.28], [-3.15, 9.83, 16.18], [-3.15, 12.39, 16.94], [-1.58, 8.31, 17.84], [-3.15, 9.52, 18.16], [-4.73, 6.33, 18.16], [-1.58, 10.74, 18.47], [-3.15, 6.66, 19.37], [-3.15, 9.22, 20.14], [-4.73, 5.14, 21.03], [-3.15, 12.73, 21.35], [-1.58, 9.54, 21.35], [-1.58, 7.56, 21.67], [-3.15, 9.87, 22.56], [-3.15, 12.42, 23.33], [-1.58, 8.32, 24.24], [-3.15, 9.54, 24.54], [-4.73, 6.35, 24.53], [-1.58, 10.76, 24.86], [-3.16, 6.61, 25.7], [-3.16, 9.2, 26.49], [-4.76, 5.03, 27.76], [-3.19, 6.26, 27.78], [-1.6, 9.43, 27.75], [-1.62, 7.47, 28.04], [-3.19, 9.54, 28.96], [-0.0, 3.17, 7.36], [1.58, 5.24, 8.28], [-0.0, 6.45, 8.56], [1.57, 3.27, 8.56], [-4.73, 7.67, 8.57], [-0.0, 3.43, 9.82], [0.0, 6.04, 10.56], [-4.73, 8.29, 11.45], [-0.0, 3.13, 11.77], [1.58, 6.32, 11.77], [1.58, 4.34, 12.08], [0.0, 0.24, 12.98], [0.0, 2.8, 13.75], [1.58, 5.1, 14.65], [-0.0, 6.32, 14.96], [-4.73, 9.51, 14.96], [-4.73, 7.53, 15.28], [-0.0, 3.45, 16.18], [0.0, 6.01, 16.94], [-4.73, 8.31, 17.84], [0.0, 3.14, 18.16], [1.58, 6.33, 18.16], [1.58, 4.35, 18.47], [0.0, 0.28, 19.37], [-0.0, 2.83, 20.14], [1.58, 5.14, 21.03], [0.0, 6.35, 21.35], [-4.73, 9.54, 21.35], [-4.73, 7.56, 21.67], [0.0, 3.48, 22.56], [0.0, 6.04, 23.33], [-4.74, 8.32, 24.24], [-0.01, 3.15, 24.53], [1.57, 6.33, 24.55], [1.57, 4.36, 24.85], [0.0, 0.22, 25.78], [-0.02, 2.8, 26.48], [1.54, 5.04, 27.51], [-3.19, 12.63, 27.79], [-4.75, 9.45, 27.7], [-4.76, 7.48, 28.13], [-0.01, 3.12, 28.97], [-0.0, 9.55, 7.36], [-1.58, 5.24, 8.28], [-3.16, 6.45, 8.56], [-1.58, 3.27, 8.56], [1.57, 7.67, 8.57], [-3.16, 3.43, 9.82], [-3.15, 6.04, 10.56], [-1.58, 1.91, 11.45], [-0.0, 9.51, 11.77], [-1.58, 6.32, 11.77], [-1.58, 4.34, 12.08], [0.0, 6.62, 12.98], [0.0, 9.18, 13.75], [-1.58, 5.1, 14.65], [-3.15, 6.32, 14.96], [-1.58, 3.12, 14.96], [1.58, 7.53, 15.28], [-3.15, 3.45, 16.18], [-3.15, 6.01, 16.94], [-1.58, 1.93, 17.84], [0.0, 9.52, 18.16], [-1.58, 6.33, 18.16], [-1.58, 4.35, 18.47], [0.0, 6.66, 19.37], [0.0, 9.22, 20.14], [-1.58, 5.14, 21.03], [-3.15, 6.35, 21.35], [-1.58, 3.16, 21.35], [1.58, 7.56, 21.67], [-3.15, 3.48, 22.56], [-3.15, 6.04, 23.33], [-1.58, 1.93, 24.25], [-0.01, 9.54, 24.54], [-1.58, 6.34, 24.54], [-1.58, 4.37, 24.83], [0.0, 6.6, 25.8], [-0.02, 9.21, 26.5], [-1.62, 5.01, 27.47], [-0.06, 6.23, 27.8], [-1.59, 3.03, 27.73], [1.55, 7.45, 28.15], [-3.15, 3.21, 28.97], [-0.9, 8.25, 48.64], [-1.99, 2.27, 47.61], [-3.26, 9.43, 47.86], [0.1, 1.33, 47.83], [-3.24, 11.81, 47.7], [-1.92, 8.61, 47.47], [0.9, 6.37, 47.31], [-0.92, 4.39, 46.99], [-0.99, 9.53, 46.44], [-2.49, 7.42, 46.45], [0.21, 5.31, 46.28], [-4.77, 8.37, 46.11], [-5.07, 5.89, 45.93], [1.57, 4.46, 45.87], [-2.82, 5.08, 45.54], [-0.43, 5.96, 44.95], [-2.01, 2.7, 44.95], [-1.28, 8.23, 44.26], [0.07, 1.34, 44.06], [-3.45, 9.09, 44.04], [-3.3, 11.53, 43.99], [-1.27, 2.15, 43.63], [-0.98, 10.56, 43.57], [-2.55, 6.2, 43.31], [0.81, 7.62, 42.79], [-0.75, 3.26, 42.53], [-3.6, 5.26, 42.48], [-4.79, 8.65, 42.12], [1.71, 4.74, 42.09], [-4.94, 6.08, 42.07], [-0.47, 5.62, 41.85], [-2.88, 4.71, 41.15], [-1.3, 7.9, 41.16], [-2.05, 2.43, 40.46], [-3.37, 9.27, 40.24], [0.13, 1.54, 40.23], [-3.21, 11.84, 40.19], [-2.02, 8.45, 39.83], [0.83, 6.45, 39.79], [-0.77, 4.44, 39.53], [-0.97, 9.38, 38.98], [-2.57, 7.36, 38.73], [0.28, 5.36, 38.68], [-4.84, 8.35, 38.32], [-5.03, 5.89, 38.28], [1.62, 4.55, 38.27], [-2.84, 5.01, 38.05], [-0.45, 5.92, 37.36], [-2.02, 2.72, 37.36], [-1.27, 8.2, 36.66], [0.05, 1.36, 36.44], [-3.45, 9.08, 36.43], [-3.26, 11.54, 36.4], [-1.3, 2.17, 36.03], [-0.99, 10.55, 35.98], [-2.54, 6.18, 35.73], [0.81, 7.61, 35.23], [-0.77, 3.28, 34.96], [-3.61, 5.28, 34.88], [-4.78, 8.67, 34.44], [1.69, 4.75, 34.52], [-4.95, 6.1, 34.49], [-0.5, 5.63, 34.18], [-2.86, 4.7, 33.6], [-1.31, 7.88, 33.69], [-2.07, 2.41, 32.94], [-3.29, 9.34, 32.7], [0.15, 1.62, 32.61], [-3.23, 11.84, 32.46], [-1.98, 8.44, 32.31], [0.76, 6.47, 32.15], [-0.87, 4.48, 31.87], [-0.85, 9.4, 31.63], [-2.6, 7.29, 31.37], [0.28, 5.32, 31.05], [-4.74, 8.4, 30.68], [-5.04, 6.04, 30.73], [1.6, 4.46, 30.85], [-3.01, 5.03, 30.66], [-0.44, 5.92, 29.73]], "relaxed_positions_A": [[-3.16, 9.55, 7.36], [-4.73, 5.24, 8.28], [-0.0, 0.07, 8.56], [-1.58, 9.65, 8.56], [-1.58, 7.67, 8.57], [-3.16, 9.81, 9.82], [-3.15, 12.42, 10.56], [-1.58, 8.29, 11.45], [-3.16, 9.51, 11.77], [-4.73, 6.32, 11.77], [-1.58, 10.72, 12.08], [-3.15, 6.62, 12.98], [-3.15, 9.18, 13.75], [-4.73, 5.1, 14.65], [-3.15, 12.7, 14.96], [-1.58, 9.51, 14.96], [-1.58, 7.53, 15.28], [-3.15, 9.83, 16.18], [-3.15, 12.39, 16.94], [-1.58, 8.31, 17.84], [-3.15, 9.52, 18.16], [-4.73, 6.33, 18.16], [-1.58, 10.74, 18.47], [-3.15, 6.66, 19.37], [-3.15, 9.22, 20.14], [-4.73, 5.14, 21.03], [-3.15, 12.73, 21.35], [-1.58, 9.54, 21.35], [-1.58, 7.56, 21.67], [-3.15, 9.87, 22.56], [-3.15, 12.42, 23.33], [-1.58, 8.32, 24.23], [-3.16, 9.53, 24.53], [-4.75, 6.34, 24.55], [-1.58, 10.74, 24.85], [-3.17, 6.65, 25.68], [-3.14, 9.23, 26.49], [-4.71, 5.13, 27.51], [-3.12, 6.37, 27.72], [-1.58, 9.53, 27.72], [-1.6, 7.57, 27.96], [-3.17, 9.65, 28.94], [-0.0, 3.17, 7.36], [1.58, 5.24, 8.28], [-0.0, 6.45, 8.56], [1.57, 3.27, 8.56], [-4.73, 7.67, 8.57], [-0.0, 3.43, 9.82], [0.0, 6.04, 10.56], [-4.73, 8.29, 11.45], [-0.0, 3.13, 11.77], [1.58, 6.32, 11.77], [1.58, 4.34, 12.08], [0.0, 0.24, 12.98], [0.0, 2.8, 13.75], [1.58, 5.1, 14.65], [0.0, 6.32, 14.96], [-4.73, 9.51, 14.96], [-4.73, 7.53, 15.28], [0.0, 3.45, 16.18], [0.0, 6.01, 16.94], [-4.73, 8.31, 17.84], [0.0, 3.14, 18.16], [1.58, 6.33, 18.16], [1.58, 4.35, 18.47], [0.0, 0.28, 19.37], [0.0, 2.83, 20.14], [1.58, 5.14, 21.03], [0.0, 6.35, 21.35], [-4.73, 9.54, 21.35], [-4.73, 7.56, 21.67], [0.0, 3.48, 22.56], [0.0, 6.04, 23.33], [-4.74, 8.32, 24.23], [-0.0, 3.15, 24.53], [1.59, 6.34, 24.55], [1.58, 4.36, 24.86], [-0.02, 0.21, 25.81], [0.0, 2.85, 26.47], [1.6, 5.15, 27.52], [-3.11, 12.71, 27.92], [-4.72, 9.57, 27.68], [-4.68, 7.59, 28.08], [-0.02, 3.3, 28.89], [-0.0, 9.55, 7.36], [-1.58, 5.24, 8.28], [-3.16, 6.45, 8.56], [-1.58, 3.27, 8.56], [1.57, 7.67, 8.57], [-3.16, 3.43, 9.82], [-3.15, 6.04, 10.56], [-1.58, 1.91, 11.45], [-0.0, 9.51, 11.77], [-1.58, 6.32, 11.77], [-1.58, 4.34, 12.08], [0.0, 6.62, 12.98], [0.0, 9.18, 13.75], [-1.58, 5.1, 14.65], [-3.15, 6.32, 14.96], [-1.58, 3.12, 14.96], [1.58, 7.53, 15.28], [-3.15, 3.45, 16.18], [-3.15, 6.01, 16.94], [-1.58, 1.93, 17.84], [0.0, 9.52, 18.16], [-1.58, 6.33, 18.16], [-1.58, 4.35, 18.47], [0.0, 6.66, 19.37], [0.0, 9.22, 20.14], [-1.58, 5.14, 21.03], [-3.15, 6.35, 21.35], [-1.58, 3.16, 21.35], [1.58, 7.56, 21.67], [-3.15, 3.48, 22.56], [-3.15, 6.04, 23.33], [-1.58, 1.94, 24.23], [-0.01, 9.53, 24.53], [-1.57, 6.34, 24.53], [-1.58, 4.36, 24.82], [0.03, 6.65, 25.77], [-0.01, 9.25, 26.49], [-1.58, 5.12, 27.33], [-0.03, 6.32, 27.77], [-1.57, 3.13, 27.68], [1.57, 7.55, 28.2], [-3.12, 3.33, 28.93], [-1.17, 8.23, 48.48], [-2.26, 2.25, 47.45], [-3.53, 9.41, 47.71], [-0.17, 1.31, 47.67], [-3.51, 11.79, 47.54], [-2.19, 8.59, 47.31], [0.63, 6.35, 47.15], [-1.19, 4.37, 46.83], [-1.26, 9.51, 46.28], [-2.76, 7.4, 46.29], [-0.06, 5.29, 46.12], [-5.04, 8.35, 45.95], [-5.34, 5.87, 45.77], [1.3, 4.44, 45.71], [-3.09, 5.06, 45.38], [-0.7, 5.94, 44.79], [-2.29, 2.68, 44.79], [-1.55, 8.21, 44.1], [-0.2, 1.32, 43.9], [-3.72, 9.07, 43.88], [-3.57, 11.52, 43.83], [-1.54, 2.13, 43.47], [-1.25, 10.54, 43.41], [-2.82, 6.18, 43.15], [0.54, 7.6, 42.63], [-1.02, 3.24, 42.37], [-3.87, 5.24, 42.32], [-5.06, 8.64, 41.96], [1.44, 4.72, 41.93], [-5.21, 6.06, 41.91], [-0.74, 5.6, 41.69], [-3.15, 4.69, 40.99], [-1.57, 7.88, 41.0], [-2.33, 2.41, 40.3], [-3.64, 9.25, 40.08], [-0.14, 1.53, 40.07], [-3.48, 11.83, 40.04], [-2.29, 8.43, 39.67], [0.56, 6.43, 39.63], [-1.04, 4.42, 39.37], [-1.24, 9.36, 38.82], [-2.84, 7.34, 38.57], [0.01, 5.35, 38.52], [-5.11, 8.34, 38.16], [-5.3, 5.87, 38.12], [1.35, 4.53, 38.11], [-3.11, 4.99, 37.89], [-0.72, 5.9, 37.2], [-2.29, 2.71, 37.2], [-1.54, 8.18, 36.5], [-0.22, 1.34, 36.28], [-3.72, 9.06, 36.27], [-3.53, 11.53, 36.24], [-1.57, 2.15, 35.87], [-1.26, 10.54, 35.82], [-2.81, 6.16, 35.57], [0.54, 7.59, 35.04], [-1.03, 3.24, 34.76], [-3.88, 5.25, 34.72], [-5.04, 8.63, 34.35], [1.46, 4.72, 34.29], [-5.22, 6.08, 34.29], [-0.76, 5.59, 34.12], [-3.14, 4.68, 33.41], [-1.58, 7.85, 33.49], [-2.37, 2.35, 32.8], [-3.62, 9.31, 32.54], [-0.13, 1.52, 32.42], [-3.54, 11.82, 32.32], [-2.3, 8.41, 32.15], [0.48, 6.4, 32.1], [-1.2, 4.43, 31.62], [-1.23, 9.42, 31.44], [-2.98, 7.24, 31.23], [0.01, 5.31, 30.95], [-5.07, 8.47, 30.57], [-5.78, 6.16, 29.93], [1.35, 4.45, 30.76], [-3.32, 5.01, 30.59], [-0.58, 6.06, 29.66]], "largest_force_eV_per_A": 0.184}, "notes_on_the_results": {"warnings": ["The slab of PtO₂ carries a field, by which its levels are put 0.17 eV higher at the interface than in its middle. The values are less sure for that.", "Alone, the slab of PtO₂ has states deep in its gap, as a face that isn't fully reconstructed does. Its bare levels, the dipole and the work may therefore be far from a real surface's, and so may the line-up where the crystals hardly bond.", "The joined cell has next to no gap in r²SCAN, so the offsets depend on how the states there are filled."]}, "run_times": ["structure search with the learned potential PET-MAD and D3 (206 atoms): 458 s on 16 vCPUs (Intel Xeon).", "r²SCAN+rVV10 potentials and edges of a bulk crystal in our DFT code, 2 runs (6 to 32 atoms): 5 to 19 s each on 16 vCPUs (AMD EPYC, Intel Xeon).", "HSE06 band edges of a bulk crystal in our DFT code (6 atoms): 6 s on 16 vCPUs (AMD EPYC).", "HSE06 band edges of a bulk crystal in our DFT code (32 atoms): 12 s on 60 vCPUs (AMD EPYC).", "r²SCAN+rVV10 relaxation of a slab in our DFT code, 3 runs (80 to 206 atoms): 156 to 3,577 s each on 16 vCPUs (Intel Xeon).", "r²SCAN+rVV10 single point of a slab in our DFT code, 3 runs (80 to 206 atoms): 142 to 635 s each on 16 vCPUs (Intel Xeon)."]}